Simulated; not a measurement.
{"formula": "InTe", "space_group": "P-6m2", "property": "Raman spectrum", "method": {"name": "harmonic modes at Γ, from force constants by displacements in r²SCAN+rVV10, and Born charges and Raman tensors by perturbation theory in r²SCAN, with Placzek's formula for a powder's areas at 532 nm and 300 K, off resonance", "program": "The DFT code, with our own scripts for the modes, their symmetries and their areas", "known_error": "In our tests on 40 insulators, half of 110 measured Raman lines were met within 1.4%, and nine in ten within 7%; the line of largest area was the one that is measured strongest in 8 of 10 crystals (whose spectra we took from memory), and no efficiency was set against a measured one."}, "notes": ["Strongest means of largest area. Widths aren't calculated, and a narrow line may stand taller.", "Only a few kinds of bond are examined in naming a mode's motion, so it may also stretch others.", "Polar modes are given at their transverse frequencies, with only the Raman area that is scattered within about 15 cm⁻¹ of those. Their longitudinal and oblique waves scatter at other frequencies, and are left out of the lines, the total and the shares.", "Stability away from Γ wasn't calculated.", "The values leave out spin–orbit coupling.", "The remaining notes are on the crystal's structure and ground state.", "Without spin–orbit coupling, a narrow gap in r²SCAN+rVV10 of a compound of Sb, Te, Hg or Tl can be too wide as well as too narrow."], "caution": "Some of these results are doubtful; see the notes after them.", "values": {"lines_allowed_by_symmetry": 11, "strongest_line_cm-1": 91, "strongest_line_percent_of_area": 94, "strongest_line_efficiency_1e-9_per_cm_per_sr": 22000, "total_efficiency_1e-9_per_cm_per_sr": 24000, "lines": [{"frequency_cm-1": 17, "symmetry": "E′", "area_percent_of_strongest": null, "kinetic_energy_and_motion": "Te 51%, In 49%"}, {"frequency_cm-1": 32, "symmetry": "E″", "area_percent_of_strongest": null, "kinetic_energy_and_motion": "Te 51%, In 49%"}, {"frequency_cm-1": 34, "symmetry": "E″", "area_percent_of_strongest": null, "kinetic_energy_and_motion": "In 51%, Te 49%"}, {"frequency_cm-1": 85, "symmetry": "A1′", "area_percent_of_strongest": "<1", "kinetic_energy_and_motion": "Te 86%"}, {"frequency_cm-1": 91, "symmetry": "A1′", "area_percent_of_strongest": 100, "kinetic_energy_and_motion": "Te 86%"}, {"frequency_cm-1": 139, "symmetry": "E″", "area_percent_of_strongest": "<1", "kinetic_energy_and_motion": "In 51%, Te 49%; stretches In–Te"}, {"frequency_cm-1": 141, "symmetry": "E″", "area_percent_of_strongest": 3, "kinetic_energy_and_motion": "Te 51%, In 49%; stretches In–Te"}, {"frequency_cm-1": 144, "symmetry": "E′", "area_percent_of_strongest": "<1", "kinetic_energy_and_motion": "In 53%, Te 47%; stretches In–Te"}, {"frequency_cm-1": 146, "symmetry": "E′", "area_percent_of_strongest": "<1", "kinetic_energy_and_motion": "In 51%, Te 49%; stretches In–Te"}, {"frequency_cm-1": 206, "symmetry": "A1′", "area_percent_of_strongest": 2, "kinetic_energy_and_motion": "In 86%"}, {"frequency_cm-1": 206, "symmetry": "A1′", "area_percent_of_strongest": "<1", "kinetic_energy_and_motion": "In 86%"}], "optical_modes_by_where_symmetry_allows_them": {"Raman": "4A1′ + 4E″", "infrared": "3A2″", "Raman and infrared": "3E′"}, "mean_electronic_permittivity": 8.55}, "structure": {"cell": {"a": 4.312, "c": 17.774}, "sites": [["In", "2g", 0, 0, 0.0782], ["In", "2h", "1/3", "2/3", 0.4218], ["Te", "2g", 0, 0, 0.3443], ["Te", "2i", "2/3", "1/3", 0.1558]], "relaxed_in": "r²SCAN+rVV10", "starting_structure": "a guess, made by putting other elements into another crystal's structure, and relaxing or resizing it with learned potentials"}, "ground_state": {"method": "r²SCAN+rVV10", "program": "dft", "energy_above_hull_meV_per_atom": 0, "magnetic_order": "none"}, "notes_on_the_results": {"notes": ["Its lines under 50 cm⁻¹ aren't counted among the strongest, in the shares or in the efficiencies. They lie close to the laser's own line, and their areas go nearly as the inverse square of an unsure frequency. As calculated, and in percent of the strongest line above 50 cm⁻¹, those areas are 11 at 17, 1 at 32 and 38 at 34 cm⁻¹.", "In the vibration at 91 cm⁻¹, with the largest move of an atom taken as 0.1 Å, the first-order changes of length include +0.08 to +0.09 Å for In–In (2.78 Å long) and +0.03 Å for In–Te (2.85 Å long).", "For the three strongest lines above 50 cm⁻¹, the sites with at least 15% of the kinetic energy are: Te1 (47%) and Te2 (39%) in the A1′ line at 91 cm⁻¹; Te1 (42%) and In2 (41%) in the E″ line at 141 cm⁻¹; In1 (72%) in the A1′ line at 206 cm⁻¹. An element's sites are numbered in the structure's order.", "With a least direct gap of only 0.75 eV in r²SCAN+rVV10, the Raman strengths are rough, and in our test a gap of 1.2 eV gave ZnO the wrong strongest line. They grow fast as a gap narrows, so any error in the gap shows in them, and a laser of 2.33 eV that is near the real gap, or above it, gives other strengths, by resonance.", "The lowest frequency is too near zero to tell whether the crystal would distort, since for such a vibration a real one under 20 cm⁻¹ can't be told from an imaginary one."]}, "run_times": {"this_property": ["r²SCAN+rVV10 finite-difference Γ-point phonons with their ground state (8 atoms, 243 k-points): 58 s on 16 vCPUs (Intel Xeon).", "r²SCAN DFPT permittivity and Born charges with their ground state (8 atoms, 243 k-points, further k-points of its own for the field's response): 46 s on 16 vCPUs (AMD EPYC).", "r²SCAN DFPT Raman tensors and χ⁽²⁾ with their ground state (8 atoms, 72 k-points, 300-point k-mesh for the density and further k-points of its own for the field's response): 3.7 min on 16 vCPUs (AMD EPYC).", "Together these used 87 vCPU-minutes."]}}